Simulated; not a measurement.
{"series": "Ordered monolayers: R–NH₂ → RNH₂*; bare ZrN(100); 3.18 molecules per nm²", "what_changes": "the tail", "about": "These values are gathered from the members' own records, and the series may have further members that aren't given here. A pair of members is compared in the methods that have both. The methods disagree on it if two put it in opposite orders, each by more than any stated margin, and it's otherwise too close to tell if one is within that margin. Signs are counted likewise. A percentage is null where the mean size is within the margin. Agreement between methods doesn't show that they're right.", "quantities": [{"quantity": "the energy of the equation, per molecule, in eV", "methods_and_checks": ["Plane-wave PAW DFT in VASP 6.6.1, at 0 K with no vibrations. rev-vdW-DF2 relaxed the structures, and r²SCAN+rVV10, optB88-vdW and BEEF-vdW are single points on those. This slab is thin: with four more planes, one layer's change of work function went from 0.13 to 0.28 eV, and the energy moved by at most 0.05 eV (4%). These calculations missed our marks against measured monolayers, as their changes of work function are off by 69 to 87%, mostly too negative, and their energies are unchecked. A second, harder search of 55 random layers found a packing over 0.1 eV lower for 3 of them, by up to 0.3 eV (16%). It moved their changes of work function, which depend strongly on the packing, by about 0.14 eV (12%) on average, and by up to 1.6 eV."], "members": [{"member": "R = butyl", "rev-vdW-DF2": -1.31, "r²SCAN+rVV10": -1.41, "optB88-vdW": -1.48, "BEEF-vdW": -0.96}, {"member": "R = phenyl", "note": "A ring has leant over, and binds the metal through its own carbons, so its values are unlike an upright layer's, which in BEEF-vdW is often the lower.", "rev-vdW-DF2": -1.29, "r²SCAN+rVV10": -1.46, "optB88-vdW": -1.46, "BEEF-vdW": -0.72}, {"member": "R = octyl", "rev-vdW-DF2": -1.59, "r²SCAN+rVV10": -1.69, "optB88-vdW": -1.89, "BEEF-vdW": -1.22}, {"member": "R = 1H,1H,2H,2H-perfluorodecyl", "rev-vdW-DF2": -1.71, "r²SCAN+rVV10": -1.96, "optB88-vdW": -2.25, "BEEF-vdW": -1.55}, {"member": "R = dodecyl", "rev-vdW-DF2": -1.93, "r²SCAN+rVV10": -2.06, "optB88-vdW": -2.38, "BEEF-vdW": -1.38}, {"member": "R = octadecyl", "rev-vdW-DF2": -2.44, "r²SCAN+rVV10": -2.57, "optB88-vdW": -3.11, "BEEF-vdW": -1.79}], "agreement": {"margin": 0.1, "all methods": {"on_each_member's_sign": {"agree": 6, "disagree": 0}, "on_each_pair's_order": {"agree": 13, "disagree": 1, "too_close_to_tell": 1}}, "r²SCAN+rVV10 against rev-vdW-DF2": {"on_each_member's_sign": {"agree": 6, "disagree": 0}, "on_each_pair's_order": {"agree": 13, "disagree": 0, "too_close_to_tell": 2}, "mean_difference": -0.147, "mean_absolute_difference_as_percent_of_the_mean_size": 8.6, "mean_absolute_difference_in_changes_between_members_as_percent_of_their_mean_size": 12.4}, "optB88-vdW against rev-vdW-DF2": {"on_each_member's_sign": {"agree": 6, "disagree": 0}, "on_each_pair's_order": {"agree": 14, "disagree": 0, "too_close_to_tell": 1}, "mean_difference": -0.383, "mean_absolute_difference_as_percent_of_the_mean_size": 22.4, "mean_absolute_difference_in_changes_between_members_as_percent_of_their_mean_size": 48.6}, "BEEF-vdW against rev-vdW-DF2": {"on_each_member's_sign": {"agree": 6, "disagree": 0}, "on_each_pair's_order": {"agree": 13, "disagree": 1, "too_close_to_tell": 1}, "mean_difference": 0.442, "mean_absolute_difference_as_percent_of_the_mean_size": 25.8, "mean_absolute_difference_in_changes_between_members_as_percent_of_their_mean_size": 42.6}}}, {"quantity": "the change of work function, in eV"}]}